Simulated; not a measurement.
{"series": "Local modes of S_Zn in zinc-blende ZnS, by charge", "what_changes": "the charge", "about": "These values are gathered from the members' own records, and the series may have further members that aren't given here. A pair of members is compared in the methods that have both. The methods disagree on it if two put it in opposite orders, each by more than any stated margin, and it's otherwise too close to tell if one is within that margin. Signs are counted likewise. A percentage is null where the mean size is within the margin. Agreement between methods doesn't show that they're right.", "quantities": [{"quantity": "the harmonic wavenumber of the highest local vibrational mode of the defect's light atoms and their neighbours, in cm⁻¹", "methods_and_checks": ["Plane-wave PAW DFT in VASP, by finite displacements, in cells of 64 to 224 sites. Each method relaxes the defect itself, on one fixed lattice. A mode counts as local only outside the host's phonon bands, so a defect with none may still vibrate faster than one whose mode lies in a gap between them. Another method's value is for the mode that is highest in r²SCAN, though it may not be that method's own highest. It's r²SCAN's value times their ratio, which may be from a smaller cell or fewer k-points. A small v is a vacancy. For modes of heavier atoms, r²SCAN passed a check against 45 measured lines in semiconductors, with none in an oxide. It found no mode for one. Its harmonic values of the rest were 2.0% off on average and 9% at worst, and its changes between defects in one host were 8% off, with the right sign in 269 of the 270 that were over 3%. HSE06 was about 2% off, and PBEsol and RPBE 3 to 4% too low."], "members": [{"member": "-1", "note": "In r²SCAN it lies 27% above the host's phonon bands. The light atom with the largest share is S (45%), which is nearest to S at 2.09 Å. It's sensitive to the cell's size.", "r²SCAN": 448.0, "PBEsol": 383.0, "RPBE": 420.0}, {"member": "0", "note": "In r²SCAN no such mode was found. Its form may be metastable in r²SCAN. Its structure changed much as it was relaxed. It's sensitive to the cell's size."}, {"member": "+1", "note": "In r²SCAN it lies 13% above the host's phonon bands. The light atom with the largest share is S (45%), which is nearest to S at 2.13 Å and S at 2.13 Å.", "r²SCAN": 399.0, "HSE06": 431.0}, {"member": "+2", "note": "In r²SCAN it lies 51% above the host's phonon bands. The light atom with the largest share is S (49%), which is nearest to S at 1.98 Å and S at 2.13 Å. Its form may be metastable in r²SCAN. Its spin is undecided.", "r²SCAN": 532.0, "HSE06": 538.0, "PBEsol": 519.0, "RPBE": 519.0}], "agreement": {"margin": 10.0, "all methods": {"on_each_member's_sign": {"agree": 3, "disagree": 0}, "on_each_pair's_order": {"agree": 2, "disagree": 0}}, "PBEsol against r²SCAN": {"on_each_member's_sign": {"agree": 2, "disagree": 0}, "on_each_pair's_order": {"agree": 1, "disagree": 0}, "mean_difference": -39.0, "mean_absolute_difference_as_percent_of_the_mean_size": 8.0, "mean_absolute_difference_in_changes_between_members_as_percent_of_their_mean_size": 61.9}, "RPBE against r²SCAN": {"on_each_member's_sign": {"agree": 2, "disagree": 0}, "on_each_pair's_order": {"agree": 1, "disagree": 0}, "mean_difference": -20.5, "mean_absolute_difference_as_percent_of_the_mean_size": 4.2, "mean_absolute_difference_in_changes_between_members_as_percent_of_their_mean_size": 17.9}, "HSE06 against r²SCAN": {"on_each_member's_sign": {"agree": 2, "disagree": 0}, "on_each_pair's_order": {"agree": 1, "disagree": 0}, "mean_difference": 19.0, "mean_absolute_difference_as_percent_of_the_mean_size": 4.1, "mean_absolute_difference_in_changes_between_members_as_percent_of_their_mean_size": 19.5}}}]}